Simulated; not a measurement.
{"formula": "Rh5Be7", "space_group": "Immm", "property": "plasma frequency and Fermi velocity", "method": {"name": "r²SCAN", "program": "The DFT code and BoltzTraP2 26.3.1", "known_error": "In our tests on 28 metals, its plasma frequencies missed the measured ones by 13% in the median and were mostly too high, most of all in the magnets Fe and FeSn, at 1.7 and 2.6 times the measured."}, "notes": ["BoltzTraP2 interpolated the bands from 711 irreducible k-points. The sums over the Fermi surface are at 300 K, without spin–orbit coupling. The plasma frequency is Drude's, unscreened. All electrons are taken to have one mean free path λ, which isn't calculated. Correlations that make electrons heavier are left out."], "values": {"plasma_frequency_eV": 5.1, "rms_fermi_velocity_1e5_m_per_s": 6.69, "resistivity_times_mean_free_path_1e-16_ohm_m2": 13.6, "lowest_plasma_frequency_eV": 4.58, "highest_plasma_frequency_eV": 5.92, "resistivity_times_mean_free_path_along_best_axis_1e-16_ohm_m2": 11.4, "resistivity_times_mean_free_path_along_worst_axis_1e-16_ohm_m2": 15.3}, "structure": {"cell": {"a": 3.832, "b": 5.599, "c": 11.43}, "sites": [["Rh", "2a", 0, 0, 0], ["Rh", "4i", 0, 0, 0.3571], ["Rh", "4j", 0.5, 0, 0.1726], ["Be", "2d", 0.5, 0, 0.5], ["Be", "4h", 0, 0.2802, 0.5], ["Be", "8l", 0, 0.2382, 0.1723]], "relaxed_in": "r²SCAN", "starting_structure": "a guess, made by putting other elements into another crystal's structure, and relaxing or resizing it with learned potentials"}, "ground_state": {"method": "r²SCAN", "program": "dft", "energy_above_hull_meV_per_atom": 1, "magnetic_order": "none"}, "notes_on_the_results": {"notes": ["The plasma frequency is 5.92 eV along a, 4.71 along b and 4.58 along c, with a root mean square of 5.10. On their own k-mesh, these sums have 0.23 states per eV and atom at the Fermi level.", "The resistivity times λ is 11.4 × 10⁻¹⁶ Ω m² along a, 15.0 along c and 15.3 along b, with a harmonic mean of 13.6."]}, "run_times": {"this_property": ["r²SCAN single point with band energies, 5 runs (12 atoms, 360 k-points): from 9 s (bands at 249 k-points) to 20 s (bands at 320 k-points) on 16 vCPUs (Intel Xeon), summing to 72 s.", "BoltzTraP2, band interpolation and Boltzmann transport, 3 runs (12 atoms, 4 bands): from 7 s (110 irreducible k-points) to 8 s (711 irreducible k-points) on 4 vCPUs (AMD EPYC), summing to 23 s.", "Together these used 21 vCPU-minutes."]}}